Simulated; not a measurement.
{"material": "P-6m2 MoC(11-20) on P6₃/mmc MoSe₂(0001)", "family": "metals on semiconductors and insulators", "design": {"substrate": "MoSe2", "film": "MoC", "fit": 1}, "method": "One abrupt interface between two stoichiometric slabs in vacuum, at 0 K, with the film strained to the substrate. Indices are on the axes of each space group's standard setting. Each crystal was relaxed beforehand in r²SCAN+rVV10 in VASP. The learned potential PET-MAD ranked its faces and endings, and with D3 chose the arrangement, and but for magnetic metals and some other magnets set the film's thinning and inner displacements and each slab's far face, which DFT holds as they are. r²SCAN+rVV10 in our DFT code (PAW, 480 eV, dipole correction) relaxed up to 6 Å on each side of the interface, and the same atoms of each slab alone, for up to three pairs of endings. The values are those of the pair with the highest work of separation less the cost of its two cuts, which is the potential's less what the bare slabs gain in DFT. Band edges are those of the unstrained bulk crystals in HSE06, plus any spin–orbit shift from r²SCAN in VASP, lined up by the atoms' potentials in each slab's middle, and followed to the interface along any field there.", "check_against_measurements": {"summary": "The barriers were compared with published measurements on 249 pairs, whatever face was measured and with a pair's two barriers related by its measured gap, and were 0.45 eV off for electrons and 0.53 for holes (root mean square), with the largest misses on wide gaps. Their differences between two substrates under one metal beat predicting none, though for electrons only narrowly without the gaps of over 5 eV, but those between two metals on one substrate didn't: they were 0.44 eV off against 0.38, though 70% of those measured at 0.2 eV or more had the right sign. The works were compared with those of 62 pairs, mostly from liquid drops on ceramics or glass and then raised by 28% (the median by which the solid metals' calculated surface energies exceed their liquids' measured surface tensions), and were 0.76 J/m² too high on average, most of all on nitrides, SiC and diamond, and their differences were worse than predicting none (1.04 against 0.54 J/m²). The dipole is unchecked. Where two metals' barriers were calculated to differ by 0.65 eV or more, the measured difference was typically a third of that, so a ranking of metals is the calculation's, and may not hold in real contacts. The 25 electron barriers that were calculated at 0.6 eV or less, with 1.5 eV or more for holes, were 0.5 eV too low on average. About a fifth of the library was added after this comparison: most of its magnets, ordered alloys and semimetals, every crystal of over 24 atoms, and those with Pr, Nd or a noble gas. Eleven electron barriers with those metals, seven of them Cr's, were then 0.77 eV off, or 0.43 without Cr on BN, which was 2.2 eV too low. Three more were stopped unfinished.", "properties": {"electron barrier": {"bar": "missed, with an error in a change of substrate of 0.63 eV, against a bar of 0.40 and 1.31 for predicting no change", "least_change_taken_as_resolved": "0.65 eV"}, "hole barrier": {"bar": "missed, with an error in a change of substrate of 0.80 eV, against a bar of 0.40 and 1.71 for predicting no change", "least_change_taken_as_resolved": "0.8 eV"}}, "failed": {"a barrier's change between two metals on one substrate": "an error of 0.44 eV, against a bar of 0.40 and 0.38 for predicting no change", "work of separation": "an error in a change of 1.04 J/m², against a bar of 0.45 and 0.54 for predicting no change"}}, "known_limit": "Against measurements of liquid metals on crystals with a gap, this method's works of separation did worse than predicting no change. They are those of ideal, clean faces, and can be many times the measured ones, above all on diamond, SiC and nitrides.", "warnings": ["Nothing tests how far the two crystals would react in time, or whether this interface could be grown. Other faces, endings or oxygen contents can give very different values."], "substrate": {"formula": "MoSe2", "space_group": "P6_3/mmc", "lattice_lengths_A": [3.31, 3.31, 13.126], "face": "(0001)", "cells_in_the_ending": 1, "outer_planes_before_relaxing": "Se, Mo at 1.7 Å", "on_the_relaxed_bare_face": "each element's outermost atom lies at a depth of 0.0 Å for Se and 1.7 Å for Mo", "hse06_gap_eV": 1.4, "r2scan_rvv10_gap_without_spin_orbit_coupling_eV": 1.0, "spin_orbit_coupling_included": true, "bare_ionisation_energy_eV": 5.4, "bare_electron_affinity_eV": 4.0}, "film": {"formula": "MoC", "space_group": "P-6m2", "lattice_lengths_A": [2.909, 2.909, 2.82], "face": "(11-20)", "cells_in_the_ending": 1, "outer_planes_before_relaxing": "MoC, MoC at 1.5 Å, MoC at 2.9 Å", "on_the_relaxed_bare_face": "each element's outermost atom lies at a depth of 0.0 Å for Mo and 0.1 Å for C", "note": "The lattice lengths are the unstrained crystal's, and the bare levels the strained film's.", "bare_work_function_eV": 4.3}, "fit": "2 cells of MoC(11-20) on 3 of MoSe₂(0001), with [1-101] along [1-100], in 28.5 Å² and 68 atoms; the film is strained by +1.7% and −1.5% in the plane and −0.1% along its normal", "values": {"electron_barrier_eV": 0.4, "hole_barrier_eV": 1.0, "work_of_separation_J_per_m2": 1.16, "shortest_distance_across_A": 2.65, "interface_dipole_eV": -0.1}, "standard_errors": {}, "definitions": {"electron_barrier_eV": "The substrate's conduction edge less the Fermi level.", "hole_barrier_eV": "The Fermi level less the substrate's valence edge.", "work_of_separation_J_per_m2": "The energy to part the interface into two relaxed slabs, with the film still strained.", "shortest_distance_across_A": "The shortest distance between an atom of the substrate and one of the film.", "interface_dipole_eV": "How far joining raises the film's levels against the substrate's, from where a common vacuum level puts them."}, "search": ["the learned potential PET-MAD, with D3's dispersion, relaxed 32 placings, and has a work of separation of 1.23 J/m² for this one", "MoSe₂ ends, before relaxing and in one cell of its face, in Se, Mo at 1.7 Å", "MoC ends, before relaxing and in one cell of its face, in MoC, MoC at 1.5 Å, MoC at 2.9 Å"], "other_endings": [], "bonding": "shortest distance across 2.65 Å (Mo–Se, the film's atom first); contacts within 1.17 times their covalent radii and 0.7 Å of both atoms' shortest: Mo–Se 7.0 per nm² at 2.65–2.76 Å", "structure": {"cell_A": [[0.0, 5.733, 0.0], [-4.965, -2.867, 0.0], [0.0, 0.0, 50.4]], "symbols": "Se Mo Se Se Mo Se Se Mo Se Se Mo Se Se Mo Se Se Mo Se Se Mo Se Se Mo Se Se Mo Se Se Mo Se Se Mo Se Se Mo Se Mo C Mo C Mo C Mo C Mo C Mo C Mo C Mo C Mo C Mo C Mo C Mo C Mo C Mo C Mo C Mo C", "substrate_atoms": 36, "positions_from_the_learned_potential_A": [[-1.65, 0.96, 7.44], [-3.31, 1.91, 9.1], [-1.65, 0.95, 10.75], [-3.31, 1.91, 14.03], [-1.66, 0.96, 15.69], [-3.31, 1.91, 17.35], [-1.66, 0.96, 20.59], [-3.31, 1.91, 22.25], [-1.66, 0.96, 23.91], [-3.32, 1.91, 27.12], [-1.66, 0.93, 28.75], [-3.29, 1.86, 30.39], [-3.31, 3.82, 7.44], [-4.96, -0.96, 9.1], [-3.31, 3.82, 10.75], [0.0, 1.91, 14.03], [-3.31, -1.91, 15.69], [0.0, 1.91, 17.35], [-3.31, -1.91, 20.59], [0.0, 1.91, 22.25], [-3.31, -1.91, 23.91], [-4.95, -0.96, 27.13], [-3.29, 3.81, 28.79], [-0.01, 1.9, 30.44], [-4.96, 0.96, 7.44], [-1.65, 4.78, 9.1], [-4.96, 0.95, 10.75], [-1.66, 4.78, 14.03], [0.0, 3.82, 15.69], [-1.66, 4.78, 17.35], [0.0, 3.82, 20.59], [-1.66, 4.78, 22.25], [0.0, 3.82, 23.91], [-1.66, 4.76, 27.1], [-0.01, 3.83, 28.78], [-1.67, -0.93, 30.44], [-1.45, 4.35, 42.96], [-3.4, -0.86, 42.85], [-0.16, 2.13, 41.61], [-2.23, 2.83, 41.61], [-1.41, 4.3, 40.15], [-3.49, -0.72, 40.15], [-0.17, 2.15, 38.71], [-2.24, 2.86, 38.7], [-1.41, 4.3, 37.24], [-3.49, -0.72, 37.25], [-0.17, 2.14, 35.8], [-2.24, 2.86, 35.83], [-1.4, 4.28, 34.37], [-3.46, -0.76, 34.32], [-2.68, 0.76, 32.94], [-2.14, 2.7, 33.18], [-3.93, 2.92, 42.96], [-0.92, 0.57, 42.85], [-2.65, 0.7, 41.61], [-4.71, 1.4, 41.61], [-3.89, 2.86, 40.15], [-1.0, 0.72, 40.15], [-2.65, 0.71, 38.71], [-4.73, 1.43, 38.7], [-3.89, 2.86, 37.24], [-1.0, 0.72, 37.25], [-2.65, 0.71, 35.8], [-4.72, 1.43, 35.83], [-3.88, 2.84, 34.35], [-0.98, 0.67, 34.32], [-0.2, 2.2, 32.95], [-4.63, 1.26, 33.17]], "relaxed_positions_A": [[-1.65, 0.96, 7.44], [-3.31, 1.91, 9.1], [-1.65, 0.95, 10.75], [-3.31, 1.91, 14.03], [-1.66, 0.96, 15.69], [-3.31, 1.91, 17.35], [-1.66, 0.96, 20.59], [-3.31, 1.91, 22.25], [-1.66, 0.96, 23.91], [-3.25, 1.8, 27.19], [-1.58, 0.82, 28.8], [-3.23, 1.74, 30.46], [-3.31, 3.82, 7.44], [-4.96, -0.96, 9.1], [-3.31, 3.82, 10.75], [0.0, 1.91, 14.03], [-3.31, -1.91, 15.69], [0.0, 1.91, 17.35], [-3.31, -1.91, 20.59], [0.0, 1.91, 22.25], [-3.31, -1.91, 23.91], [-4.88, -1.07, 27.19], [-3.23, 3.72, 28.86], [0.05, 1.8, 30.52], [-4.96, 0.96, 7.44], [-1.65, 4.78, 9.1], [-4.96, 0.95, 10.75], [-1.66, 4.78, 14.03], [0.0, 3.82, 15.69], [-1.66, 4.78, 17.35], [0.0, 3.82, 20.59], [-1.66, 4.78, 22.25], [0.0, 3.82, 23.91], [-1.6, 4.65, 27.16], [0.04, 3.71, 28.84], [-1.6, -1.04, 30.52], [-1.57, 4.54, 43.09], [-3.52, -0.68, 42.98], [-0.29, 2.32, 41.74], [-2.35, 3.02, 41.75], [-1.54, 4.48, 40.28], [-3.61, -0.53, 40.28], [-0.29, 2.33, 38.85], [-2.37, 3.05, 38.84], [-1.54, 4.48, 37.39], [-3.61, -0.54, 37.39], [-0.29, 2.33, 35.95], [-2.36, 3.05, 35.94], [-1.54, 4.48, 34.49], [-3.6, -0.54, 34.47], [-2.81, 0.94, 33.07], [-2.27, 2.92, 33.24], [-4.05, 3.11, 43.09], [-1.04, 0.76, 42.98], [-2.77, 0.89, 41.74], [-4.83, 1.59, 41.75], [-4.02, 3.05, 40.28], [-1.13, 0.9, 40.28], [-2.78, 0.9, 38.85], [-4.85, 1.62, 38.84], [-4.02, 3.05, 37.38], [-1.12, 0.9, 37.39], [-2.78, 0.9, 35.95], [-4.85, 1.61, 35.94], [-4.01, 3.04, 34.48], [-1.12, 0.89, 34.47], [-0.32, 2.37, 33.09], [-4.77, 1.47, 33.24]], "largest_force_eV_per_A": 0.076}, "run_times": ["structure search with the learned potential PET-MAD and D3 (68 atoms): 102 s on 16 vCPUs (AMD EPYC).", "r²SCAN+rVV10 potentials and edges of a bulk crystal in our DFT code (6 atoms): 5 s on 16 vCPUs (AMD EPYC).", "HSE06 band edges of a bulk crystal in our DFT code (6 atoms): 9 s on 16 vCPUs (AMD EPYC).", "r²SCAN+rVV10 relaxation of a slab in our DFT code, 3 runs (32 to 68 atoms): 31 to 410 s each on 16 vCPUs (AMD EPYC).", "r²SCAN+rVV10 single point of a slab in our DFT code, 3 runs (32 to 68 atoms): 18 to 280 s each on 16 vCPUs (AMD EPYC)."]}